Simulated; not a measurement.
{"series": "Thermal ALD on CoSi₂(111) from Co(iPr-amd)2", "what_changes": "the co-reactant", "about": "These values are gathered from the members' own records, and the series may have further members that aren't given here. A pair of members is compared in the methods that have both. The methods disagree on it if two put it in opposite orders, each by more than any stated margin, and it's otherwise too close to tell if one is within that margin. Signs are counted likewise. A percentage is null where the mean size is within the margin. Agreement between methods doesn't show that they're right.", "quantities": [{"quantity": "the width of the film's window of self-limited growth up to 400 °C, in K (25 for each temperature in it)", "methods_and_checks": ["Our own mean-field simulations of thermal ALD on one face of the film, every 25 °C from 50 to 650 °C, with rate constants from plane-wave DFT: rev-vdW-DF2's structures and vibrations, and each functional's single points. Doses are 10 Pa of the precursor for 2 s and 100 Pa of each co-reactant for 10 s. optB88-vdW is close kin to rev-vdW-DF2, and RPBE has no dispersion, which can give a molecule a false barrier to landing. The model has only the film's own surface and buries free carbon only where a quantity says so, so it can miss the decomposition that ends a real window. It assumes that by-products never return, so that an uphill cycle can run, that a dose of Si or B limits itself, and that just one layer of a compound film can react in a cycle, and mixes freely. It also assumes that H and a co-reactant's own species don't crowd the precursor's, though in DFT's layers they do. Many windows rest on that, so a note gives rev-vdW-DF2's value with shared crowding where it differs. Each cycle has its own list of steps, whose choice can change a carbon-bearing precursor's growth hundreds of times, and decide whether there is any. A full layer can jam, since a step's products need their whole size in it, which can give a false lack of growth. Growth can be very sensitive to those sizes: making one residue 7% smaller cut one cycle's a hundredfold, and giving fragments that differ only in H their own sizes, in place of one, moved some onsets by over 200 K, in several functionals alike. Growth counts as the film's where it's near its composition, the precursor doesn't go on depositing with its residues, and no one foreign solid stays favoured, with over one atom a nm² of its foreign elements on the face, through all the doses (in unlimited growth, the precursor's) of the last cycle, or of most of the last ones where they swing. One usually is after some dose, so a real film may be impure. Growth doesn't count as self-limited where a longer dose of the precursor, or of a co-reactant with Al or Zn, was found to raise the deposit steeply, to several layers. All four functionals put every checked deposition from a halide, a carbonyl or RuO4 too far uphill, by about half of its enthalpy's mean size, so a lack of growth, or etching, may be false even where they agree. This model missed our pass mark against published processes (70% of each outcome right, and temperatures within 50 K, better than guessing their median and 75% in order). So did an earlier version, whose cases guided its changes. It ran at its own doses, on flat faces, and is fitted to no case, but wasn't built blind to any. Growth counted, self-limited or not, at any temperature that the paper tried, unless one foreign solid stayed favoured. The figures are rev-vdW-DF2's. Its new cases are too few for a pass. Of 6 processes that grew the metal, it grew it in 3, but all of those are just old cases with one more dose. In 6 that grew an oxide or a nitride, it grew no metal, but nothing else either. For 7 precursors, its temperatures of decomposition were a mean 219 K from the published ones (42% of the absolute temperature; +162 K with its sign), or 120 K (23%; +40 K) if their carbon can become graphite, against 85 K for guessing their median. Many of the published ones are only upper bounds, and one is disputed. On the old cases, which are no test of the changes, it grew the metal in 19 of the 24 that did (RPBE in 4, and rev-vdW-DF2 in 2 if every adsorbate crowds every other), and wrongly in 3 of the 11 that didn't. It was off by 78 K (16%; +58 K) in 18 lowest reported temperatures of growth, against 47 K for guessing, and by 267 K (50%; +255 K) in 8 of decomposition, or 126 K (24%; +37 K) with graphite, against 86 K. Temperatures outside 50 to 650 °C count as those ends, and without graphite 9 of the 15 precursors didn't decompose below 650 °C. Most of the processes that grew the metal burn the ligands of Ru, Rh or Ir, and none confirms the model's growth from a chloride, or of a silicide or an aluminide. The model also missed our pass mark on published processes for Co, Cu, Ni, Pt, W and four nitrides, with no silicide or aluminide among them. They were listed beforehand, but the model was then changed after runs on closely related cycles, and a few weren't calculated. In rev-vdW-DF2 it grew the metal in 13 of 15 that did (7 if every adsorbate crowds every other, and 4 in RPBE), though two of those were only a Cu precursor's own decomposition. The count stayed at 13 until more of nitrogen's steps were added, which made it 14, but that came after these results had been seen, so the gain is no test. It grew the metal in just 2 of 12 more that had been set aside as poorer tests. It grew a conducting nitride in 2 of 10 that did, and only from 450 °C. Of 28 that gave an oxide, another nitride or nothing, it wrongly grew the conductor in 11 (4 with that crowding), and nothing in 14. With O₂ or O₃ as the only co-reactant, all 12 processes of Co, Cu, Ni and W really gave oxides, but it gave the metal in 7. It was off by a mean 122 K (23% of the absolute temperature; +89 K with its sign) in 11 lowest reported temperatures of growth, most of all on the nitrides, against 79 K for guessing their median. In 11 temperatures of decomposition, many only bounds and none on Cu or Ni, it was off by 264 K (51%; +264 K), or 135 K (26%; +84 K) with graphite, against 66 K. Those figures count as 650 °C the 2 that didn't grow below that, and the 7 that didn't decompose (1 with graphite)."], "members": [{"member": "Si2Cl6 and then H2", "note": "Any metal from the precursor by itself grows at this compound face's rates, though it would soon cover the face, so such growth may be false. As the precursor lands, a ligand already lets go of much of its hold on the metal, so its binding includes that, and its first barriers aren't those of the whole molecule. Whether a search finds such a form is partly chance, and can make similar precursors' binding differ by over 2 eV. The precursor's carbon has no sink in the model's main runs, so any that stays shuts the face, and limits the growth by assumption. A lack of deposition by the precursor alone, or a window's upper end, is therefore no sign that it's stable. In the other limit, if its carbon can also become graphite with no barrier, which may be too easy, the precursor alone first goes on depositing at 250 °C in rev-vdW-DF2. Only bare C atoms and chains become graphite, so any other fragments can jam the face, and delay that by over 100 K. Each functional takes free Co(iPr-amd)2 at its own lowest spin, with 1 unpaired electron in rev-vdW-DF2, but 3 in r²SCAN+rVV10 and 3 in RPBE. On the face they all began from rev-vdW-DF2's spin, so one that favours another may bind it too weakly, by up to several tenths of an eV. Growth counts as self-limited at 300 to 400 °C in rev-vdW-DF2; 325 to 450 °C in optB88-vdW, though it's unlimited at a lower temperature. Only thresholds tell the two apart, so it may still rise in step with the dose. Near or below the simulated amounts of N*, DFT's layers rebuild the face or react, so their saturation is unsure, and a real face may go on reacting.", "rev-vdW-DF2": 0.0, "r²SCAN+rVV10": 0.0, "optB88-vdW": 0.0, "RPBE": 0.0}, {"member": "Si2H6", "note": "Any metal from the precursor by itself grows at this compound face's rates, though it would soon cover the face, so such growth may be false. As the precursor lands, a ligand already lets go of much of its hold on the metal, so its binding includes that, and its first barriers aren't those of the whole molecule. Whether a search finds such a form is partly chance, and can make similar precursors' binding differ by over 2 eV. The precursor's carbon has no sink in the model's main runs, so any that stays shuts the face, and limits the growth by assumption. A lack of deposition by the precursor alone, or a window's upper end, is therefore no sign that it's stable. In the other limit, if its carbon can also become graphite with no barrier, which may be too easy, the precursor alone first goes on depositing at 250 °C in rev-vdW-DF2. Only bare C atoms and chains become graphite, so any other fragments can jam the face, and delay that by over 100 K. Each functional takes free Co(iPr-amd)2 at its own lowest spin, with 1 unpaired electron in rev-vdW-DF2, but 3 in r²SCAN+rVV10 and 3 in RPBE. On the face they all began from rev-vdW-DF2's spin, so one that favours another may bind it too weakly, by up to several tenths of an eV. Growth counts as self-limited at 350 to 375 °C in rev-vdW-DF2; 350 °C in optB88-vdW, though it's unlimited at a lower temperature. Only thresholds tell the two apart, so it may still rise in step with the dose. At 300 °C in optB88-vdW the cycles don't settle, but swing, and their mean is given. Such swings need the model's uniform layer, and may not be real. Near or below the simulated amounts of N*, DFT's layers rebuild the face or react, so their saturation is unsure, and a real face may go on reacting.", "rev-vdW-DF2": 0.0, "r²SCAN+rVV10": 0.0, "optB88-vdW": 0.0, "RPBE": 0.0}, {"member": "Si3H8", "note": "Any metal from the precursor by itself grows at this compound face's rates, though it would soon cover the face, so such growth may be false. As the precursor lands, a ligand already lets go of much of its hold on the metal, so its binding includes that, and its first barriers aren't those of the whole molecule. Whether a search finds such a form is partly chance, and can make similar precursors' binding differ by over 2 eV. The precursor's carbon has no sink in the model's main runs, so any that stays shuts the face, and limits the growth by assumption. A lack of deposition by the precursor alone, or a window's upper end, is therefore no sign that it's stable. In the other limit, if its carbon can also become graphite with no barrier, which may be too easy, the precursor alone first goes on depositing at 250 °C in rev-vdW-DF2. Only bare C atoms and chains become graphite, so any other fragments can jam the face, and delay that by over 100 K. Each functional takes free Co(iPr-amd)2 at its own lowest spin, with 1 unpaired electron in rev-vdW-DF2, but 3 in r²SCAN+rVV10 and 3 in RPBE. On the face they all began from rev-vdW-DF2's spin, so one that favours another may bind it too weakly, by up to several tenths of an eV. Growth counts as self-limited at 350 to 375 °C in rev-vdW-DF2; 350 °C in optB88-vdW, though it's unlimited at a lower temperature. Only thresholds tell the two apart, so it may still rise in step with the dose. Near or below the simulated amounts of N*, DFT's layers rebuild the face or react, so their saturation is unsure, and a real face may go on reacting.", "rev-vdW-DF2": 0.0, "r²SCAN+rVV10": 0.0, "optB88-vdW": 0.0, "RPBE": 0.0}, {"member": "SiCl4 and then H2", "note": "Any metal from the precursor by itself grows at this compound face's rates, though it would soon cover the face, so such growth may be false. As the precursor lands, a ligand already lets go of much of its hold on the metal, so its binding includes that, and its first barriers aren't those of the whole molecule. Whether a search finds such a form is partly chance, and can make similar precursors' binding differ by over 2 eV. The precursor's carbon has no sink in the model's main runs, so any that stays shuts the face, and limits the growth by assumption. A lack of deposition by the precursor alone, or a window's upper end, is therefore no sign that it's stable. In the other limit, if its carbon can also become graphite with no barrier, which may be too easy, the precursor alone first goes on depositing at 250 °C in rev-vdW-DF2. Only bare C atoms and chains become graphite, so any other fragments can jam the face, and delay that by over 100 K. Each functional takes free Co(iPr-amd)2 at its own lowest spin, with 1 unpaired electron in rev-vdW-DF2, but 3 in r²SCAN+rVV10 and 3 in RPBE. On the face they all began from rev-vdW-DF2's spin, so one that favours another may bind it too weakly, by up to several tenths of an eV. Growth counts as self-limited at 300 to 400 °C in rev-vdW-DF2; 325 to 450 °C in optB88-vdW, though it's unlimited at a lower temperature. Only thresholds tell the two apart, so it may still rise in step with the dose. Near or below the simulated amounts of N*, DFT's layers rebuild the face or react, so their saturation is unsure, and a real face may go on reacting.", "rev-vdW-DF2": 0.0, "r²SCAN+rVV10": 0.0, "optB88-vdW": 0.0, "RPBE": 0.0}, {"member": "SiH2Cl2", "note": "Any metal from the precursor by itself grows at this compound face's rates, though it would soon cover the face, so such growth may be false. As the precursor lands, a ligand already lets go of much of its hold on the metal, so its binding includes that, and its first barriers aren't those of the whole molecule. Whether a search finds such a form is partly chance, and can make similar precursors' binding differ by over 2 eV. The precursor's carbon has no sink in the model's main runs, so any that stays shuts the face, and limits the growth by assumption. A lack of deposition by the precursor alone, or a window's upper end, is therefore no sign that it's stable. In the other limit, if its carbon can also become graphite with no barrier, which may be too easy, the precursor alone first goes on depositing at 250 °C in rev-vdW-DF2. Only bare C atoms and chains become graphite, so any other fragments can jam the face, and delay that by over 100 K. Each functional takes free Co(iPr-amd)2 at its own lowest spin, with 1 unpaired electron in rev-vdW-DF2, but 3 in r²SCAN+rVV10 and 3 in RPBE. On the face they all began from rev-vdW-DF2's spin, so one that favours another may bind it too weakly, by up to several tenths of an eV. Growth counts as self-limited at 325 to 375 °C in rev-vdW-DF2; 325 to 500 °C in optB88-vdW, though it's unlimited at a lower temperature. Only thresholds tell the two apart, so it may still rise in step with the dose. Near or below the simulated amounts of N*, DFT's layers rebuild the face or react, so their saturation is unsure, and a real face may go on reacting.", "rev-vdW-DF2": 0.0, "r²SCAN+rVV10": 0.0, "optB88-vdW": 0.0, "RPBE": 0.0}, {"member": "SiH2I2", "note": "Any metal from the precursor by itself grows at this compound face's rates, though it would soon cover the face, so such growth may be false. As the precursor lands, a ligand already lets go of much of its hold on the metal, so its binding includes that, and its first barriers aren't those of the whole molecule. Whether a search finds such a form is partly chance, and can make similar precursors' binding differ by over 2 eV. The precursor's carbon has no sink in the model's main runs, so any that stays shuts the face, and limits the growth by assumption. A lack of deposition by the precursor alone, or a window's upper end, is therefore no sign that it's stable. In the other limit, if its carbon can also become graphite with no barrier, which may be too easy, the precursor alone first goes on depositing at 250 °C in rev-vdW-DF2. Only bare C atoms and chains become graphite, so any other fragments can jam the face, and delay that by over 100 K. Each functional takes free Co(iPr-amd)2 at its own lowest spin, with 1 unpaired electron in rev-vdW-DF2, but 3 in r²SCAN+rVV10 and 3 in RPBE. On the face they all began from rev-vdW-DF2's spin, so one that favours another may bind it too weakly, by up to several tenths of an eV. Growth counts as self-limited at 300 to 375 °C in rev-vdW-DF2; 325 to 350 °C in optB88-vdW, though it's unlimited at a lower temperature. Only thresholds tell the two apart, so it may still rise in step with the dose. Near or below the simulated amounts of N*, DFT's layers rebuild the face or react, so their saturation is unsure, and a real face may go on reacting.", "rev-vdW-DF2": 0.0, "r²SCAN+rVV10": 0.0, "optB88-vdW": 0.0, "RPBE": 0.0}, {"member": "SiH3CH3", "note": "Any metal from the precursor by itself grows at this compound face's rates, though it would soon cover the face, so such growth may be false. As the precursor lands, a ligand already lets go of much of its hold on the metal, so its binding includes that, and its first barriers aren't those of the whole molecule. Whether a search finds such a form is partly chance, and can make similar precursors' binding differ by over 2 eV. The precursor's carbon has no sink in the model's main runs, so any that stays shuts the face, and limits the growth by assumption. A lack of deposition by the precursor alone, or a window's upper end, is therefore no sign that it's stable. In the other limit, if its carbon can also become graphite with no barrier, which may be too easy, the precursor alone first goes on depositing at 250 °C in rev-vdW-DF2. Only bare C atoms and chains become graphite, so any other fragments can jam the face, and delay that by over 100 K. Each functional takes free Co(iPr-amd)2 at its own lowest spin, with 1 unpaired electron in rev-vdW-DF2, but 3 in r²SCAN+rVV10 and 3 in RPBE. On the face they all began from rev-vdW-DF2's spin, so one that favours another may bind it too weakly, by up to several tenths of an eV. Growth counts as self-limited at 325 to 375 °C in rev-vdW-DF2; 350 to 375 °C in optB88-vdW, though it's unlimited at a lower temperature. Only thresholds tell the two apart, so it may still rise in step with the dose. Near or below the simulated amounts of N*, DFT's layers rebuild the face or react, so their saturation is unsure, and a real face may go on reacting.", "rev-vdW-DF2": 0.0, "r²SCAN+rVV10": 0.0, "optB88-vdW": 0.0, "RPBE": 0.0}, {"member": "SiH3Cl", "note": "Any metal from the precursor by itself grows at this compound face's rates, though it would soon cover the face, so such growth may be false. As the precursor lands, a ligand already lets go of much of its hold on the metal, so its binding includes that, and its first barriers aren't those of the whole molecule. Whether a search finds such a form is partly chance, and can make similar precursors' binding differ by over 2 eV. The precursor's carbon has no sink in the model's main runs, so any that stays shuts the face, and limits the growth by assumption. A lack of deposition by the precursor alone, or a window's upper end, is therefore no sign that it's stable. In the other limit, if its carbon can also become graphite with no barrier, which may be too easy, the precursor alone first goes on depositing at 250 °C in rev-vdW-DF2. Only bare C atoms and chains become graphite, so any other fragments can jam the face, and delay that by over 100 K. Each functional takes free Co(iPr-amd)2 at its own lowest spin, with 1 unpaired electron in rev-vdW-DF2, but 3 in r²SCAN+rVV10 and 3 in RPBE. On the face they all began from rev-vdW-DF2's spin, so one that favours another may bind it too weakly, by up to several tenths of an eV. Growth counts as self-limited at 350 to 375 °C in rev-vdW-DF2; 350 °C in optB88-vdW, though it's unlimited at a lower temperature. Only thresholds tell the two apart, so it may still rise in step with the dose. At 300 °C in optB88-vdW the cycles don't settle, but swing, and their mean is given. Such swings need the model's uniform layer, and may not be real. Near or below the simulated amounts of N*, DFT's layers rebuild the face or react, so their saturation is unsure, and a real face may go on reacting.", "rev-vdW-DF2": 0.0, "r²SCAN+rVV10": 0.0, "optB88-vdW": 0.0, "RPBE": 0.0}, {"member": "SiH3N(CH3)2", "note": "Any metal from the precursor by itself grows at this compound face's rates, though it would soon cover the face, so such growth may be false. As the precursor lands, a ligand already lets go of much of its hold on the metal, so its binding includes that, and its first barriers aren't those of the whole molecule. Whether a search finds such a form is partly chance, and can make similar precursors' binding differ by over 2 eV. The precursor's carbon has no sink in the model's main runs, so any that stays shuts the face, and limits the growth by assumption. A lack of deposition by the precursor alone, or a window's upper end, is therefore no sign that it's stable. In the other limit, if its carbon can also become graphite with no barrier, which may be too easy, the precursor alone first goes on depositing at 250 °C in rev-vdW-DF2. Only bare C atoms and chains become graphite, so any other fragments can jam the face, and delay that by over 100 K. Each functional takes free Co(iPr-amd)2 at its own lowest spin, with 1 unpaired electron in rev-vdW-DF2, but 3 in r²SCAN+rVV10 and 3 in RPBE. On the face they all began from rev-vdW-DF2's spin, so one that favours another may bind it too weakly, by up to several tenths of an eV. Growth counts as self-limited at 325 to 400 °C in rev-vdW-DF2; 425 to 475 °C in r²SCAN+rVV10; 325 to 425 °C in optB88-vdW, though it's unlimited at a lower temperature. Only thresholds tell the two apart, so it may still rise in step with the dose. Near or below the simulated amounts of N*, DFT's layers rebuild the face or react, so their saturation is unsure, and a real face may go on reacting.", "rev-vdW-DF2": 0.0, "r²SCAN+rVV10": 0.0, "optB88-vdW": 0.0, "RPBE": 0.0}, {"member": "SiH4", "note": "Any metal from the precursor by itself grows at this compound face's rates, though it would soon cover the face, so such growth may be false. As the precursor lands, a ligand already lets go of much of its hold on the metal, so its binding includes that, and its first barriers aren't those of the whole molecule. Whether a search finds such a form is partly chance, and can make similar precursors' binding differ by over 2 eV. The precursor's carbon has no sink in the model's main runs, so any that stays shuts the face, and limits the growth by assumption. A lack of deposition by the precursor alone, or a window's upper end, is therefore no sign that it's stable. In the other limit, if its carbon can also become graphite with no barrier, which may be too easy, the precursor alone first goes on depositing at 250 °C in rev-vdW-DF2. Only bare C atoms and chains become graphite, so any other fragments can jam the face, and delay that by over 100 K. Each functional takes free Co(iPr-amd)2 at its own lowest spin, with 1 unpaired electron in rev-vdW-DF2, but 3 in r²SCAN+rVV10 and 3 in RPBE. On the face they all began from rev-vdW-DF2's spin, so one that favours another may bind it too weakly, by up to several tenths of an eV. Growth counts as self-limited at 350 to 375 °C in rev-vdW-DF2; 350 °C in optB88-vdW, though it's unlimited at a lower temperature. Only thresholds tell the two apart, so it may still rise in step with the dose. Near or below the simulated amounts of N*, DFT's layers rebuild the face or react, so their saturation is unsure, and a real face may go on reacting.", "rev-vdW-DF2": 0.0, "r²SCAN+rVV10": 0.0, "optB88-vdW": 0.0, "RPBE": 0.0}, {"member": "SiH4 and then H2", "note": "Any metal from the precursor by itself grows at this compound face's rates, though it would soon cover the face, so such growth may be false. As the precursor lands, a ligand already lets go of much of its hold on the metal, so its binding includes that, and its first barriers aren't those of the whole molecule. Whether a search finds such a form is partly chance, and can make similar precursors' binding differ by over 2 eV. The precursor's carbon has no sink in the model's main runs, so any that stays shuts the face, and limits the growth by assumption. A lack of deposition by the precursor alone, or a window's upper end, is therefore no sign that it's stable. In the other limit, if its carbon can also become graphite with no barrier, which may be too easy, the precursor alone first goes on depositing at 250 °C in rev-vdW-DF2. Only bare C atoms and chains become graphite, so any other fragments can jam the face, and delay that by over 100 K. Each functional takes free Co(iPr-amd)2 at its own lowest spin, with 1 unpaired electron in rev-vdW-DF2, but 3 in r²SCAN+rVV10 and 3 in RPBE. On the face they all began from rev-vdW-DF2's spin, so one that favours another may bind it too weakly, by up to several tenths of an eV. Growth counts as self-limited at 300 to 400 °C in rev-vdW-DF2; 325 to 450 °C in optB88-vdW, though it's unlimited at a lower temperature. Only thresholds tell the two apart, so it may still rise in step with the dose. At 250 to 275 °C in optB88-vdW the cycles don't settle, but swing, and their mean is given. Such swings need the model's uniform layer, and may not be real. In rev-vdW-DF2 at 400 °C a dose converts or removes nearly all of the main solid in the one layer within reach, so with a deeper reach it might go on. Near or below the simulated amounts of N*, DFT's layers rebuild the face or react, so their saturation is unsure, and a real face may go on reacting.", "rev-vdW-DF2": 0.0, "r²SCAN+rVV10": 0.0, "optB88-vdW": 0.0, "RPBE": 0.0}, {"member": "SiHCl3 and then H2", "note": "Any metal from the precursor by itself grows at this compound face's rates, though it would soon cover the face, so such growth may be false. As the precursor lands, a ligand already lets go of much of its hold on the metal, so its binding includes that, and its first barriers aren't those of the whole molecule. Whether a search finds such a form is partly chance, and can make similar precursors' binding differ by over 2 eV. The precursor's carbon has no sink in the model's main runs, so any that stays shuts the face, and limits the growth by assumption. A lack of deposition by the precursor alone, or a window's upper end, is therefore no sign that it's stable. In the other limit, if its carbon can also become graphite with no barrier, which may be too easy, the precursor alone first goes on depositing at 250 °C in rev-vdW-DF2. Only bare C atoms and chains become graphite, so any other fragments can jam the face, and delay that by over 100 K. Each functional takes free Co(iPr-amd)2 at its own lowest spin, with 1 unpaired electron in rev-vdW-DF2, but 3 in r²SCAN+rVV10 and 3 in RPBE. On the face they all began from rev-vdW-DF2's spin, so one that favours another may bind it too weakly, by up to several tenths of an eV. Growth counts as self-limited at 300 to 400 °C in rev-vdW-DF2; 325 to 450 °C in optB88-vdW, though it's unlimited at a lower temperature. Only thresholds tell the two apart, so it may still rise in step with the dose. Near or below the simulated amounts of Cl* and N*, DFT's layers rebuild the face or react, so their saturation is unsure, and a real face may go on reacting.", "rev-vdW-DF2": 0.0, "r²SCAN+rVV10": 0.0, "optB88-vdW": 0.0, "RPBE": 0.0}], "agreement": {"margin": 25.0, "all methods but RPBE": {"on_each_member's_sign": {"agree": 0, "disagree": 0, "too_close_to_tell": 12}, "on_each_pair's_order": {"agree": 0, "disagree": 0, "too_close_to_tell": 66}}, "all methods": {"on_each_member's_sign": {"agree": 0, "disagree": 0, "too_close_to_tell": 12}, "on_each_pair's_order": {"agree": 0, "disagree": 0, "too_close_to_tell": 66}}, "r²SCAN+rVV10 against rev-vdW-DF2": {"on_each_member's_sign": {"agree": 0, "disagree": 0, "too_close_to_tell": 12}, "on_each_pair's_order": {"agree": 0, "disagree": 0, "too_close_to_tell": 66}, "mean_difference": 0.0, "mean_absolute_difference_as_percent_of_the_mean_size": null, "mean_absolute_difference_in_changes_between_members_as_percent_of_their_mean_size": null}, "optB88-vdW against rev-vdW-DF2": {"on_each_member's_sign": {"agree": 0, "disagree": 0, "too_close_to_tell": 12}, "on_each_pair's_order": {"agree": 0, "disagree": 0, "too_close_to_tell": 66}, "mean_difference": 0.0, "mean_absolute_difference_as_percent_of_the_mean_size": null, "mean_absolute_difference_in_changes_between_members_as_percent_of_their_mean_size": null}, "RPBE against rev-vdW-DF2": {"on_each_member's_sign": {"agree": 0, "disagree": 0, "too_close_to_tell": 12}, "on_each_pair's_order": {"agree": 0, "disagree": 0, "too_close_to_tell": 66}, "mean_difference": 0.0, "mean_absolute_difference_as_percent_of_the_mean_size": null, "mean_absolute_difference_in_changes_between_members_as_percent_of_their_mean_size": null}}}]}